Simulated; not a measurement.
{"material": "P4/mmm TiAlN₂(001) [rock salt (100)] on Pnma SrCaSi(001)", "family": "metals on semiconductors and insulators", "design": {"substrate": "SrCaSi", "film": "TiAlN2", "fit": 1}, "method": "One abrupt interface between two stoichiometric slabs in vacuum, at 0 K, with the film strained to the substrate. Indices are on the axes of each space group's standard setting. Each crystal was relaxed beforehand in r²SCAN+rVV10 in VASP. The learned potential PET-MAD ranked its faces and endings, and with D3 chose the arrangement, and but for magnetic metals and some other magnets set the film's thinning and inner displacements and each slab's far face, which DFT holds as they are. r²SCAN+rVV10 in our DFT code (PAW, 480 eV, dipole correction) relaxed up to 6 Å on each side of the interface, and the same atoms of each slab alone, for up to three pairs of endings. The values are those of the pair with the highest work of separation less the cost of its two cuts, which is the potential's less what the bare slabs gain in DFT. Band edges are those of the unstrained bulk crystals in HSE06, plus any spin–orbit shift from r²SCAN in VASP, lined up by the atoms' potentials in each slab's middle, and followed to the interface along any field there.", "check_against_measurements": {"summary": "The barriers were compared with published measurements on 249 pairs, whatever face was measured and with a pair's two barriers related by its measured gap, and were 0.45 eV off for electrons and 0.53 for holes (root mean square), with the largest misses on wide gaps. Their differences between two substrates under one metal beat predicting none, though for electrons only narrowly without the gaps of over 5 eV, but those between two metals on one substrate didn't: they were 0.44 eV off against 0.38, though 70% of those measured at 0.2 eV or more had the right sign. The works were compared with those of 62 pairs, mostly from liquid drops on ceramics or glass and then raised by 28% (the median by which the solid metals' calculated surface energies exceed their liquids' measured surface tensions), and were 0.76 J/m² too high on average, most of all on nitrides, SiC and diamond, and their differences were worse than predicting none (1.04 against 0.54 J/m²). The dipole is unchecked. Where two metals' barriers were calculated to differ by 0.65 eV or more, the measured difference was typically a third of that, so a ranking of metals is the calculation's, and may not hold in real contacts. The 25 electron barriers that were calculated at 0.6 eV or less, with 1.5 eV or more for holes, were 0.5 eV too low on average. About a fifth of the library was added after this comparison: most of its magnets, ordered alloys and semimetals, every crystal of over 24 atoms, and those with Pr, Nd or a noble gas. Eleven electron barriers with those metals, seven of them Cr's, were then 0.77 eV off, or 0.43 without Cr on BN, which was 2.2 eV too low. Three more were stopped unfinished.", "properties": {"electron barrier": {"bar": "missed, with an error in a change of substrate of 0.63 eV, against a bar of 0.40 and 1.31 for predicting no change", "least_change_taken_as_resolved": "0.65 eV"}, "hole barrier": {"bar": "missed, with an error in a change of substrate of 0.80 eV, against a bar of 0.40 and 1.71 for predicting no change", "least_change_taken_as_resolved": "0.8 eV"}}, "failed": {"a barrier's change between two metals on one substrate": "an error of 0.44 eV, against a bar of 0.40 and 0.38 for predicting no change", "work of separation": "an error in a change of 1.04 J/m², against a bar of 0.45 and 0.54 for predicting no change"}}, "known_limit": "Against measurements of liquid metals on crystals with a gap, this method's works of separation did worse than predicting no change. They are those of ideal, clean faces, and can be many times the measured ones, above all on diamond, SiC and nitrides.", "warnings": ["Under this face, TiAlN₂'s ordered cell has planes with unlike shares of Al and Ti, where a random alloy's are alike. So its bare levels and the values belong to this ordering and ending, and needn't be the alloy's.", "TiAlN₂ is a small ordered cell, which stands for a crystal whose mixed atoms are usually disordered.", "Nothing tests how far the two crystals would react in time, or whether this interface could be grown. Other faces, endings or oxygen contents can give very different values."], "substrate": {"formula": "SrCaSi", "space_group": "Pnma", "lattice_lengths_A": [8.066, 4.911, 9.105], "face": "(001)", "cells_in_the_ending": 1, "outer_planes_before_relaxing": "Sr, CaSi at 0.8 Å, CaSi at 2.5 Å", "on_the_relaxed_bare_face": "each element's outermost atom lies at a depth of 0.0 Å for Sr, 0.8 Å for Si and 0.8 Å for Ca", "hse06_gap_eV": 0.84, "r2scan_rvv10_gap_without_spin_orbit_coupling_eV": 0.67, "spin_orbit_coupling_included": true, "bare_ionisation_energy_eV": 2.72, "bare_electron_affinity_eV": 1.88}, "film": {"formula": "TiAlN2", "space_group": "P4/mmm", "lattice_lengths_A": [2.923, 2.923, 4.207], "face": "(001)", "cells_in_the_ending": 1, "outer_planes_before_relaxing": "TiN, AlN at 2.1 Å", "on_the_relaxed_bare_face": "each element's outermost atom lies at a depth of 0.0 Å for N, 0.1 Å for Ti and 2.1 Å for Al", "note": "The lattice lengths are the unstrained crystal's, and the bare levels the strained film's.", "bare_work_function_eV": 1.68}, "fit": "14 cells of TiAlN₂(001) on 3 of SrCaSi(001), with [310] along [1-10], in 118.8 Å² and 258 atoms; the film is strained by +2.2% and −2.8% in the plane and +0.6% along its normal", "values": {"electron_barrier_eV": 0.16, "hole_barrier_eV": 0.68, "work_of_separation_J_per_m2": 0.89, "shortest_distance_across_A": 2.66, "interface_dipole_eV": -0.36}, "standard_errors": {"work_of_separation_J_per_m2": 0.03, "electron_barrier_eV": 0.09, "hole_barrier_eV": 0.09, "interface_dipole_eV": 0.54, "shortest_distance_across_A": 0.09}, "definitions": {"electron_barrier_eV": "The substrate's conduction edge less the Fermi level.", "hole_barrier_eV": "The Fermi level less the substrate's valence edge.", "work_of_separation_J_per_m2": "The energy to part the interface into two relaxed slabs, with the film still strained.", "shortest_distance_across_A": "The shortest distance between an atom of the substrate and one of the film.", "interface_dipole_eV": "How far joining raises the film's levels against the substrate's, from where a common vacuum level puts them.", "standard_errors": "Rough allowances for tied endings, a field in a slab, charge in r²SCAN's bands or a semimetal's gap on the k-mesh. They aren't statistical, and leave out the method's own error."}, "search": ["the learned potential PET-MAD, with D3's dispersion, relaxed 32 placings of 2 pairs of endings, and has a work of separation of 0.86 J/m² for this one", "SrCaSi ends, before relaxing and in one cell of its face, in Sr, CaSi at 0.8 Å, CaSi at 2.5 Å", "TiAlN₂ ends, before relaxing and in one cell of its face, in TiN, AlN at 2.1 Å", "TiAlN₂'s indices are on its ordered cell's axes, and its (001) is the (100) face of its parent rock salt"], "other_endings": ["in the same DFT with TiAlN₂ ending in AlN, TiN at 2.1 Å, which ranks 0.07 J/m² behind: electron barrier −0.02 eV, hole barrier 0.86 eV, dipole +0.72 eV and work of separation 0.83 J/m², with a bare work function of 2.58 eV for TiAlN₂ and Al–Si nearest across (its joined cell's furthest atom, of Al, moved 1.20 Å; less sure, for charge in r²SCAN's own bands, a negative barrier, a rearranged joined cell and the start of a reaction or of mixing)", "another pair of endings ties with the first, in this ranking or in the potential's alone, so its values could have come first"], "bonding": "shortest distance across 2.66 Å (Ti–Si, the film's atom first); contacts within 1.17 times their covalent radii and 0.7 Å of both atoms' shortest: Ti–Si 2.5 per nm² at 2.66–3.01 Å, N–Sr 2.5 per nm² at 2.72–2.80 Å, Ti–Sr 5.9 per nm² at 2.97–3.48 Å, Ti–Ca 3.4 per nm² at 3.23–3.51 Å", "structure": {"cell_A": [[4.911, 8.066, 0.0], [-9.822, 8.066, 0.0], [0.0, 0.0, 48.0]], "symbols": "Sr Si Ca Ca Si Sr Sr Si Ca Ca Si Sr Sr Si Ca Ca Si Sr Sr Si Ca Ca Si Sr Sr Si Ca Ca Si Sr Sr Si Ca Ca Si Sr Sr Si Ca Ca Si Sr Sr Si Ca Ca Si Sr Sr Si Ca Ca Si Sr Sr Si Ca Ca Si Sr Sr Si Ca Ca Si Sr Sr Si Ca Ca Si Sr Sr Si Ca Ca Si Sr Sr Si Ca Ca Si Sr Sr Si Ca Ca Si Sr Al N Ti N Al N Ti N Al N Ti N Al N Ti N Al N Ti N Al N Ti N Al N Ti N Al N Ti N Al N Ti N Al N Ti N Al N Ti N Al N Ti N Al N Ti N Al N Ti N Al N Ti N Al N Ti N Al N Ti N Al N Ti N Al N Ti N Al N Ti N Al N Ti N Al N Ti N Al N Ti N Al N Ti N Al N Ti N Al N Ti N Al N Ti N Al N Ti N Al N Ti N Al N Ti N Al N Ti N Al N Ti N Al N Ti N Al N Ti N Al N Ti N Al N Ti N Al N Ti N Al N Ti N Al N Ti N Al N Ti N Al N Ti N Al N Ti N", "substrate_atoms": 90, "positions_from_the_learned_potential_A": [[-1.23, 11.8, 6.93], [-3.68, 10.04, 7.74], [-8.6, 7.08, 7.75], [-1.23, 9.2, 9.2], [-6.14, 6.14, 9.36], [-3.68, 12.0, 10.14], [-8.59, 7.95, 11.42], [-1.23, 10.22, 12.09], [-6.14, 5.22, 12.38], [-3.68, 10.91, 13.73], [-3.68, 13.98, 14.02], [-1.23, 8.24, 14.69], [-1.23, 12.27, 15.98], [-3.68, 9.95, 16.64], [-3.68, 14.94, 16.93], [-1.23, 9.26, 18.28], [-6.14, 6.19, 18.58], [-3.68, 11.93, 19.24], [-8.59, 7.89, 20.53], [-1.23, 10.22, 21.2], [-6.14, 5.22, 21.49], [-3.68, 10.91, 22.84], [-3.68, 13.98, 23.13], [-1.25, 8.23, 23.78], [-1.21, 12.28, 24.95], [-3.68, 9.91, 25.7], [-8.57, 7.05, 26.11], [-1.21, 9.04, 27.51], [-6.11, 6.11, 27.62], [-3.56, 12.15, 27.85], [-6.14, 11.8, 6.93], [-8.6, 10.04, 7.74], [1.22, 7.08, 7.75], [-6.14, 9.2, 9.2], [3.68, 6.14, 9.36], [1.23, 3.94, 10.14], [1.23, 7.95, 11.42], [-6.14, 10.22, 12.09], [-6.14, 13.29, 12.38], [1.23, 2.84, 13.73], [1.23, 5.91, 14.02], [-6.14, 8.24, 14.69], [-6.14, 12.27, 15.98], [-8.59, 9.95, 16.64], [1.23, 6.87, 16.93], [-6.14, 9.26, 18.28], [3.68, 6.19, 18.58], [1.23, 3.86, 19.24], [1.23, 7.89, 20.53], [-6.14, 10.22, 21.2], [-6.14, 13.29, 21.49], [1.23, 2.84, 22.84], [1.23, 5.91, 23.13], [-6.11, 8.22, 23.78], [-6.12, 12.3, 24.96], [-8.61, 9.97, 25.78], [1.21, 6.98, 26.02], [-6.12, 9.3, 27.46], [3.68, 6.1, 27.51], [1.22, 4.16, 27.94], [-1.23, 3.73, 6.93], [1.23, 10.04, 7.74], [-3.69, 7.08, 7.75], [-1.23, 1.13, 9.2], [-1.23, 6.14, 9.36], [-3.68, 3.94, 10.14], [-3.68, 7.95, 11.42], [-1.23, 2.15, 12.09], [-1.23, 5.22, 12.38], [1.23, 10.91, 13.73], [-3.68, 5.91, 14.02], [3.68, 8.24, 14.69], [-1.23, 4.21, 15.98], [1.23, 9.95, 16.64], [-3.68, 6.87, 16.93], [-1.23, 1.19, 18.28], [-1.23, 6.19, 18.58], [-3.68, 3.86, 19.24], [-3.68, 7.89, 20.53], [-1.23, 2.15, 21.2], [-1.23, 5.22, 21.49], [1.23, 10.91, 22.84], [-3.68, 5.91, 23.13], [3.7, 8.22, 23.77], [-1.25, 4.22, 25.02], [1.21, 9.91, 25.7], [-3.67, 6.97, 26.12], [-1.28, 1.09, 27.38], [-1.25, 6.08, 27.73], [-3.86, 3.9, 27.95], [-6.37, 9.81, 40.99], [-8.13, 8.66, 41.07], [-8.12, 8.66, 38.91], [-6.37, 9.81, 38.91], [-6.37, 9.81, 36.82], [-8.12, 8.66, 36.82], [-8.13, 8.66, 34.74], [-6.37, 9.81, 34.74], [-6.37, 9.79, 32.67], [-8.12, 8.69, 32.65], [-8.11, 8.66, 30.62], [-6.36, 9.8, 30.51], [0.65, 2.32, 40.99], [-1.11, 1.17, 41.07], [-1.1, 1.17, 38.91], [0.65, 2.32, 38.91], [0.65, 2.32, 36.82], [-1.1, 1.17, 36.82], [-1.11, 1.16, 34.74], [0.65, 2.32, 34.74], [0.65, 2.33, 32.66], [-1.11, 1.18, 32.65], [-1.1, 1.17, 30.67], [0.64, 2.33, 30.55], [-1.46, 5.78, 40.99], [-3.21, 4.62, 41.07], [-3.21, 4.62, 38.91], [-1.46, 5.78, 38.91], [-1.46, 5.78, 36.82], [-3.21, 4.62, 36.82], [-3.22, 4.62, 34.74], [-1.45, 5.78, 34.74], [-1.41, 5.83, 32.69], [-3.23, 4.6, 32.69], [-3.2, 4.66, 30.75], [-1.47, 5.77, 30.78], [-4.26, 6.36, 40.99], [-6.02, 5.2, 41.07], [-6.02, 5.2, 38.91], [-4.26, 6.35, 38.91], [-4.26, 6.35, 36.82], [-6.02, 5.2, 36.82], [-6.02, 5.2, 34.74], [-4.26, 6.35, 34.74], [-4.28, 6.36, 32.66], [-6.03, 5.19, 32.65], [-6.04, 5.24, 30.39], [-4.25, 6.35, 30.68], [-7.07, 6.93, 40.99], [-3.92, 13.84, 41.07], [-3.91, 13.84, 38.91], [-7.07, 6.93, 38.91], [-7.07, 6.93, 36.82], [-3.91, 13.84, 36.82], [-3.91, 13.84, 34.74], [-7.07, 6.93, 34.74], [-7.06, 6.91, 32.66], [-3.92, 13.84, 32.66], [-3.92, 13.88, 30.63], [-7.09, 6.94, 30.72], [-4.96, 15.57, 40.99], [3.1, 6.35, 41.07], [3.1, 6.35, 38.91], [-4.96, 15.57, 38.91], [-4.96, 15.57, 36.82], [3.1, 6.35, 36.82], [3.1, 6.35, 34.74], [-4.97, 15.57, 34.73], [-5.01, 15.54, 32.64], [3.09, 6.35, 32.65], [3.13, 6.35, 30.23], [-4.97, 15.59, 30.65], [-2.16, 2.9, 40.99], [0.99, 9.81, 41.07], [1.0, 9.81, 38.91], [-2.16, 2.9, 38.91], [-2.16, 2.9, 36.82], [1.0, 9.81, 36.82], [0.99, 9.8, 34.73], [-2.16, 2.89, 34.74], [-2.18, 2.88, 32.67], [0.99, 9.8, 32.63], [1.0, 9.78, 30.6], [-2.17, 2.91, 30.57], [-0.05, 11.54, 40.99], [-1.81, 10.39, 41.07], [-1.81, 10.39, 38.91], [-0.05, 11.54, 38.91], [-0.05, 11.54, 36.82], [-1.81, 10.39, 36.82], [-1.8, 10.39, 34.73], [-0.06, 11.53, 34.75], [-0.08, 11.55, 32.63], [-1.8, 10.4, 32.63], [-1.8, 10.4, 30.57], [-0.04, 11.57, 30.58], [-2.86, 12.12, 40.99], [-4.62, 10.96, 41.07], [-4.61, 10.96, 38.91], [-2.86, 12.11, 38.91], [-2.86, 12.11, 36.82], [-4.61, 10.96, 36.82], [-4.61, 10.96, 34.73], [-2.86, 12.11, 34.74], [-2.82, 12.14, 32.62], [-4.62, 10.95, 32.65], [-4.62, 10.92, 30.69], [-2.88, 12.12, 30.54], [-5.66, 12.69, 40.99], [-7.42, 11.54, 41.07], [-7.42, 11.54, 38.91], [-5.66, 12.69, 38.91], [-5.66, 12.69, 36.82], [-7.42, 11.54, 36.82], [-7.42, 11.54, 34.74], [-5.67, 12.69, 34.74], [-5.67, 12.74, 32.64], [-7.42, 11.53, 32.65], [-7.39, 11.53, 30.69], [-5.67, 12.69, 30.67], [2.05, 8.08, 40.99], [0.29, 6.93, 41.07], [0.3, 6.93, 38.91], [2.05, 8.08, 38.91], [2.05, 8.08, 36.82], [0.3, 6.93, 36.82], [0.31, 6.93, 34.74], [2.05, 8.08, 34.74], [2.03, 8.02, 32.59], [0.31, 6.94, 32.62], [0.25, 6.9, 30.4], [2.06, 8.07, 30.59], [-0.75, 8.66, 40.99], [-2.51, 7.5, 41.07], [-2.51, 7.5, 38.91], [-0.75, 8.66, 38.91], [-0.75, 8.66, 36.82], [-2.51, 7.5, 36.82], [-2.5, 7.51, 34.74], [-0.75, 8.66, 34.74], [-0.75, 8.64, 32.61], [-2.5, 7.53, 32.65], [-2.5, 7.48, 30.52], [-0.76, 8.66, 30.54], [-3.56, 9.24, 40.99], [-5.32, 8.08, 41.07], [-5.31, 8.08, 38.91], [-3.56, 9.23, 38.91], [-3.56, 9.23, 36.82], [-5.31, 8.08, 36.82], [-5.31, 8.08, 34.74], [-3.56, 9.23, 34.74], [-3.54, 9.21, 32.64], [-5.31, 8.09, 32.65], [-5.31, 8.04, 30.6], [-3.56, 9.22, 30.63], [1.35, 5.2, 40.99], [-0.41, 4.05, 41.07], [-0.4, 4.05, 38.91], [1.35, 5.2, 38.91], [1.35, 5.2, 36.82], [-0.4, 4.05, 36.82], [-0.4, 4.05, 34.73], [1.35, 5.2, 34.74], [1.38, 5.26, 32.59], [-0.4, 4.03, 32.66], [-0.46, 4.05, 30.66], [1.35, 5.18, 30.54]], "relaxed_positions_A": [[-1.23, 11.8, 6.93], [-3.68, 10.04, 7.74], [-8.6, 7.08, 7.75], [-1.23, 9.2, 9.2], [-6.14, 6.14, 9.36], [-3.68, 12.0, 10.14], [-8.59, 7.95, 11.42], [-1.23, 10.22, 12.09], [-6.14, 5.22, 12.38], [-3.68, 10.91, 13.73], [-3.68, 13.98, 14.02], [-1.23, 8.24, 14.69], [-1.23, 12.27, 15.98], [-3.68, 9.95, 16.64], [-3.68, 14.94, 16.93], [-1.23, 9.26, 18.28], [-6.14, 6.19, 18.58], [-3.68, 11.93, 19.24], [-8.59, 7.89, 20.53], [-1.23, 10.22, 21.2], [-6.14, 5.22, 21.49], [-3.68, 10.91, 22.84], [-3.68, 13.98, 23.13], [-1.27, 8.26, 23.79], [-1.21, 12.27, 24.99], [-3.67, 9.89, 25.68], [-8.57, 7.02, 26.11], [-1.19, 8.98, 27.63], [-6.12, 6.19, 27.73], [-3.53, 12.12, 27.91], [-6.14, 11.8, 6.93], [-8.6, 10.04, 7.74], [1.22, 7.08, 7.75], [-6.14, 9.2, 9.2], [3.68, 6.14, 9.36], [1.23, 3.94, 10.14], [1.23, 7.95, 11.42], [-6.14, 10.22, 12.09], [-6.14, 13.29, 12.38], [1.23, 2.84, 13.73], [1.23, 5.91, 14.02], [-6.14, 8.24, 14.69], [-6.14, 12.27, 15.98], [-8.59, 9.95, 16.64], [1.23, 6.87, 16.93], [-6.14, 9.26, 18.28], [3.68, 6.19, 18.58], [1.23, 3.86, 19.24], [1.23, 7.89, 20.53], [-6.14, 10.22, 21.2], [-6.14, 13.29, 21.49], [1.23, 2.84, 22.84], [1.23, 5.91, 23.13], [-6.09, 8.24, 23.81], [-6.12, 12.27, 24.99], [-8.61, 9.95, 25.73], [1.18, 6.95, 26.05], [-6.12, 9.32, 27.54], [3.68, 6.11, 27.54], [1.24, 4.15, 27.93], [-1.23, 3.73, 6.93], [1.23, 10.04, 7.74], [-3.69, 7.08, 7.75], [-1.23, 1.13, 9.2], [-1.23, 6.14, 9.36], [-3.68, 3.94, 10.14], [-3.68, 7.95, 11.42], [-1.23, 2.15, 12.09], [-1.23, 5.22, 12.38], [1.23, 10.91, 13.73], [-3.68, 5.91, 14.02], [3.68, 8.24, 14.69], [-1.23, 4.21, 15.98], [1.23, 9.95, 16.64], [-3.68, 6.87, 16.93], [-1.23, 1.19, 18.28], [-1.23, 6.19, 18.58], [-3.68, 3.86, 19.24], [-3.68, 7.89, 20.53], [-1.23, 2.15, 21.2], [-1.23, 5.22, 21.49], [1.23, 10.91, 22.84], [-3.68, 5.91, 23.13], [3.68, 8.22, 23.77], [-1.27, 4.2, 25.03], [1.2, 9.89, 25.65], [-3.67, 6.96, 26.21], [-1.31, 1.09, 27.35], [-1.24, 6.02, 27.86], [-3.91, 3.81, 28.0], [-6.36, 9.8, 41.03], [-8.12, 8.64, 41.12], [-8.12, 8.64, 38.95], [-6.36, 9.8, 38.95], [-6.36, 9.8, 36.86], [-8.12, 8.64, 36.86], [-8.12, 8.65, 34.76], [-6.36, 9.8, 34.78], [-6.35, 9.78, 32.68], [-8.11, 8.69, 32.67], [-8.11, 8.63, 30.63], [-6.36, 9.77, 30.5], [0.65, 2.31, 41.03], [-1.11, 1.15, 41.12], [-1.1, 1.15, 38.95], [0.65, 2.31, 38.95], [0.65, 2.31, 36.86], [-1.1, 1.15, 36.86], [-1.11, 1.15, 34.76], [0.65, 2.3, 34.78], [0.65, 2.32, 32.67], [-1.11, 1.16, 32.66], [-1.07, 1.16, 30.61], [0.65, 2.32, 30.51], [-1.45, 5.77, 41.03], [-3.21, 4.61, 41.12], [-3.21, 4.61, 38.95], [-1.45, 5.76, 38.95], [-1.45, 5.76, 36.86], [-3.21, 4.61, 36.86], [-3.22, 4.6, 34.77], [-1.45, 5.77, 34.76], [-1.4, 5.81, 32.72], [-3.22, 4.59, 32.73], [-3.2, 4.67, 30.75], [-1.47, 5.75, 30.81], [-4.26, 6.34, 41.03], [-6.02, 5.19, 41.12], [-6.01, 5.19, 38.95], [-4.26, 6.34, 38.95], [-4.26, 6.34, 36.86], [-6.01, 5.19, 36.86], [-6.02, 5.17, 34.77], [-4.26, 6.34, 34.77], [-4.29, 6.34, 32.68], [-6.03, 5.17, 32.68], [-6.05, 5.24, 30.36], [-4.25, 6.32, 30.69], [-7.07, 6.92, 41.03], [-3.91, 13.83, 41.12], [-3.91, 13.83, 38.95], [-7.07, 6.92, 38.95], [-7.07, 6.92, 36.86], [-3.91, 13.83, 36.86], [-3.91, 13.82, 34.76], [-7.07, 6.91, 34.77], [-7.06, 6.89, 32.68], [-3.91, 13.82, 32.68], [-3.92, 13.88, 30.62], [-7.09, 6.92, 30.74], [-4.96, 15.56, 41.03], [3.1, 6.34, 41.12], [3.11, 6.34, 38.95], [-4.96, 15.56, 38.95], [-4.96, 15.56, 36.86], [3.11, 6.34, 36.86], [3.09, 6.34, 34.78], [-4.97, 15.55, 34.76], [-5.03, 15.52, 32.65], [3.09, 6.34, 32.68], [3.14, 6.34, 30.13], [-4.97, 15.57, 30.65], [-2.16, 2.89, 41.03], [1.0, 9.8, 41.12], [1.0, 9.8, 38.95], [-2.16, 2.88, 38.95], [-2.15, 2.88, 36.86], [1.0, 9.8, 36.86], [0.99, 9.78, 34.76], [-2.16, 2.88, 34.77], [-2.18, 2.86, 32.67], [0.99, 9.78, 32.64], [1.01, 9.71, 30.54], [-2.18, 2.89, 30.59], [-0.05, 11.53, 41.03], [-1.81, 10.37, 41.12], [-1.8, 10.37, 38.95], [-0.05, 11.52, 38.95], [-0.05, 11.52, 36.86], [-1.8, 10.37, 36.86], [-1.8, 10.38, 34.76], [-0.05, 11.52, 34.78], [-0.08, 11.53, 32.61], [-1.8, 10.38, 32.64], [-1.78, 10.37, 30.49], [-0.02, 11.57, 30.6], [-2.86, 12.1, 41.03], [-4.62, 10.95, 41.12], [-4.61, 10.95, 38.95], [-2.86, 12.1, 38.95], [-2.86, 12.1, 36.86], [-4.61, 10.95, 36.86], [-4.6, 10.95, 34.76], [-2.86, 12.1, 34.77], [-2.83, 12.11, 32.61], [-4.6, 10.93, 32.67], [-4.63, 10.87, 30.62], [-2.87, 12.11, 30.55], [-5.66, 12.68, 41.03], [-7.42, 11.52, 41.12], [-7.42, 11.52, 38.95], [-5.66, 12.68, 38.95], [-5.66, 12.68, 36.86], [-7.42, 11.52, 36.86], [-7.41, 11.53, 34.75], [-5.66, 12.68, 34.77], [-5.66, 12.72, 32.64], [-7.41, 11.51, 32.67], [-7.37, 11.51, 30.64], [-5.65, 12.69, 30.68], [2.05, 8.07, 41.03], [0.29, 6.92, 41.12], [0.3, 6.92, 38.95], [2.05, 8.07, 38.95], [2.05, 8.07, 36.86], [0.3, 6.92, 36.86], [0.32, 6.92, 34.77], [2.05, 8.07, 34.78], [2.02, 8.0, 32.58], [0.32, 6.92, 32.64], [0.23, 6.85, 30.35], [2.05, 8.02, 30.55], [-0.75, 8.65, 41.03], [-2.51, 7.49, 41.12], [-2.51, 7.49, 38.95], [-0.75, 8.64, 38.95], [-0.75, 8.64, 36.86], [-2.51, 7.49, 36.86], [-2.5, 7.51, 34.77], [-0.75, 8.64, 34.77], [-0.75, 8.63, 32.6], [-2.49, 7.53, 32.67], [-2.49, 7.45, 30.51], [-0.75, 8.63, 30.5], [-3.56, 9.22, 41.03], [-5.32, 8.07, 41.12], [-5.31, 8.07, 38.95], [-3.56, 9.22, 38.95], [-3.56, 9.22, 36.86], [-5.31, 8.07, 36.86], [-5.31, 8.07, 34.76], [-3.55, 9.22, 34.78], [-3.53, 9.21, 32.64], [-5.31, 8.08, 32.67], [-5.32, 8.01, 30.55], [-3.56, 9.2, 30.57], [1.35, 5.19, 41.03], [-0.41, 4.03, 41.12], [-0.4, 4.03, 38.95], [1.35, 5.19, 38.95], [1.35, 5.19, 36.86], [-0.4, 4.03, 36.86], [-0.39, 4.03, 34.76], [1.35, 5.19, 34.78], [1.39, 5.24, 32.57], [-0.38, 4.01, 32.67], [-0.48, 4.04, 30.6], [1.38, 5.16, 30.5]], "largest_force_eV_per_A": 0.076}, "run_times": ["structure search with the learned potential PET-MAD and D3 (258 atoms): 556 s on 16 vCPUs (Intel Xeon).", "r²SCAN+rVV10 potentials and edges of a bulk crystal in our DFT code (12 atoms): 6 s on 16 vCPUs (AMD EPYC).", "HSE06 band edges of a bulk crystal in our DFT code (12 atoms): 9 s on 16 vCPUs (AMD EPYC).", "r²SCAN+rVV10 relaxation of a slab in our DFT code, 5 runs (90 to 258 atoms): 60 to 4,009 s each on 16 vCPUs (AMD EPYC, Intel Xeon).", "r²SCAN+rVV10 single point of a slab in our DFT code, 2 runs (258 atoms): 498 to 887 s each on 60 vCPUs (AMD EPYC, Intel Xeon).", "r²SCAN+rVV10 single point of a slab in our DFT code, 3 runs (90 to 168 atoms): 114 to 312 s each on 16 vCPUs (AMD EPYC, Intel Xeon)."]}